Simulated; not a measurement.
{"series": "Paramagnetic pairs with an interstitial C in silicon, at the charge +1", "what_changes": "its partner (a small v is a vacancy)", "about": "These values are gathered from the members' own records, and the series may have further members that aren't given here. A pair of members is compared in the methods that have both. The methods disagree on it if two put it in opposite orders, each by more than any stated margin, and it's otherwise too close to tell if one is within that margin. Signs are counted likewise. A percentage is null where the mean size is within the margin. Agreement between methods doesn't show that they're right.", "quantities": [{"quantity": "the principal hyperfine coupling of ²⁹Si, for the shell and along the axis where it's largest in HSE06, in MHz", "methods_and_checks": ["These are calculated by DFT in VASP, in HSE06, a dielectric-dependent PBE0, r²SCAN and PBEsol, all at HSE06's static structure, with no spin–orbit coupling. Even in the hybrids, a small isotropic part can be off by tens of per cent or more for that reason, as each record's tests on radicals show. Each cell has one k-point. For the same spin density a coupling goes as 1/S. Against measured couplings, HSE06's median error in size was 7% for nuclei other than transition-metal guests' own, which passed our check, and 39% for those, which missed it: d³ and d⁵ ions were too small, and the d⁷ and d⁸ ions of Co, Ni and Cu too large."], "members": [{"member": "Ge_Si, S = 1/2", "note": "its one k-point may be rough. In PBEsol this coupling differs between the one k-point and a mesh by 38% of the larger.", "HSE06": -45.0, "DD-PBE0": -43.5, "r²SCAN": -49.5, "PBEsol": -26.5}, {"member": "O_i, S = 1/2", "note": "its one k-point may be rough. In PBEsol this coupling differs between the one k-point and a mesh by 35% of the larger.", "HSE06": -53.8, "DD-PBE0": -51.9, "r²SCAN": -57.0, "PBEsol": -32.9}, {"member": "Pt_Si, S = 1/2", "note": "In PBEsol this coupling differs between the one k-point and a mesh by 15% of the larger.", "HSE06": -56.1, "DD-PBE0": -55.1, "r²SCAN": -61.5, "PBEsol": -55.2}, {"member": "S_Si, S = 1/2", "note": "no value for PBEsol, whose state differs from HSE06's", "HSE06": 35.3, "DD-PBE0": 22.3, "r²SCAN": 26.3}, {"member": "Sn_Si, S = 1/2", "note": "its one k-point may be rough. In PBEsol this coupling differs between the one k-point and a mesh by 35% of the larger.", "HSE06": -48.7, "DD-PBE0": -46.9, "r²SCAN": -53.0, "PBEsol": -28.9}], "agreement": {"margin": 1.0, "all methods": {"on_each_member's_sign": {"agree": 5, "disagree": 0}, "on_each_pair's_order": {"agree": 10, "disagree": 0}}, "DD-PBE0 against HSE06": {"on_each_member's_sign": {"agree": 5, "disagree": 0}, "on_each_pair's_order": {"agree": 10, "disagree": 0}, "mean_difference": -1.36, "mean_absolute_difference_as_percent_of_the_mean_size": 8.0, "mean_absolute_difference_in_changes_between_members_as_percent_of_their_mean_size": 16.0}, "r²SCAN against HSE06": {"on_each_member's_sign": {"agree": 5, "disagree": 0}, "on_each_pair's_order": {"agree": 10, "disagree": 0}, "mean_difference": -5.28, "mean_absolute_difference_as_percent_of_the_mean_size": 11.1, "mean_absolute_difference_in_changes_between_members_as_percent_of_their_mean_size": 6.6}, "PBEsol against HSE06": {"on_each_member's_sign": {"agree": 4, "disagree": 0}, "on_each_pair's_order": {"agree": 6, "disagree": 0}, "mean_difference": 15.0, "mean_absolute_difference_as_percent_of_the_mean_size": 29.5, "mean_absolute_difference_in_changes_between_members_as_percent_of_their_mean_size": 159.6}}}]}